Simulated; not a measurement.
{"material": "P4/mmm SrNb₄O₆(001) on I-4 InPS₄(100)", "family": "metals on semiconductors and insulators", "design": {"substrate": "InPS4", "film": "SrNb4O6", "fit": 1}, "method": "One abrupt interface between two stoichiometric slabs in vacuum, at 0 K, with the film strained to the substrate. Indices are on the axes of each space group's standard setting. Each crystal was relaxed beforehand in r²SCAN+rVV10 in VASP. The learned potential PET-MAD ranked its faces and endings, and with D3 chose the arrangement, and but for magnetic metals and some other magnets set the film's thinning and inner displacements and each slab's far face, which DFT holds as they are. r²SCAN+rVV10 in our DFT code (PAW, 480 eV, dipole correction) relaxed up to 6 Å on each side of the interface, and the same atoms of each slab alone, for up to three pairs of endings. The values are those of the pair with the highest work of separation less the cost of its two cuts, which is the potential's less what the bare slabs gain in DFT. Band edges are those of the unstrained bulk crystals in HSE06, plus any spin–orbit shift from r²SCAN in VASP, lined up by the atoms' potentials in each slab's middle, and followed to the interface along any field there.", "check_against_measurements": {"summary": "The barriers were compared with published measurements on 249 pairs, whatever face was measured and with a pair's two barriers related by its measured gap, and were 0.45 eV off for electrons and 0.53 for holes (root mean square), with the largest misses on wide gaps. Their differences between two substrates under one metal beat predicting none, though for electrons only narrowly without the gaps of over 5 eV, but those between two metals on one substrate didn't: they were 0.44 eV off against 0.38, though 70% of those measured at 0.2 eV or more had the right sign. The works were compared with those of 62 pairs, mostly from liquid drops on ceramics or glass and then raised by 28% (the median by which the solid metals' calculated surface energies exceed their liquids' measured surface tensions), and were 0.76 J/m² too high on average, most of all on nitrides, SiC and diamond, and their differences were worse than predicting none (1.04 against 0.54 J/m²). The dipole is unchecked. Where two metals' barriers were calculated to differ by 0.65 eV or more, the measured difference was typically a third of that, so a ranking of metals is the calculation's, and may not hold in real contacts. The 25 electron barriers that were calculated at 0.6 eV or less, with 1.5 eV or more for holes, were 0.5 eV too low on average. About a fifth of the library was added after this comparison: most of its magnets, ordered alloys and semimetals, every crystal of over 24 atoms, and those with Pr, Nd or a noble gas. Eleven electron barriers with those metals, seven of them Cr's, were then 0.77 eV off, or 0.43 without Cr on BN, which was 2.2 eV too low. Three more were stopped unfinished.", "properties": {"electron barrier": {"bar": "missed, with an error in a change of substrate of 0.63 eV, against a bar of 0.40 and 1.31 for predicting no change", "least_change_taken_as_resolved": "0.65 eV"}, "hole barrier": {"bar": "missed, with an error in a change of substrate of 0.80 eV, against a bar of 0.40 and 1.71 for predicting no change", "least_change_taken_as_resolved": "0.8 eV"}}, "failed": {"a barrier's change between two metals on one substrate": "an error of 0.44 eV, against a bar of 0.40 and 0.38 for predicting no change", "work of separation": "an error in a change of 1.04 J/m², against a bar of 0.45 and 0.54 for predicting no change"}}, "known_limit": "Against measurements of liquid metals on crystals with a gap, this method's works of separation did worse than predicting no change. They are those of ideal, clean faces, and can be many times the measured ones, above all on diamond, SiC and nitrides. Our DFT code often warns that a k-mesh, which is shifted off Γ, lacks the crystal's symmetry. For 107 bulk crystals with that warning, the HSE06 gaps were within 0.1 eV of VASP's. Its effect on the slabs is untested.", "warnings": ["Nothing tests how far the two crystals would react in time, or whether this interface could be grown. Other faces, endings or oxygen contents can give very different values."], "caution": "Some of these results are doubtful; see the notes after them.", "substrate": {"formula": "InPS4", "space_group": "I-4", "lattice_lengths_A": [5.637, 5.637, 9.058], "face": "(100)", "cells_in_the_ending": 1, "outer_planes_before_relaxing": "S₂, InP at 1.3 Å, S₂ at 2.6 Å, S₂ at 2.9 Å (the cut goes through a plane of S₃, and leaves it partly filled, with S₂)", "on_the_relaxed_bare_face": "each element's outermost atom lies at a depth of 0.0 Å for S, 1.2 Å for P and 2.0 Å for In", "hse06_gap_eV": 3.47, "r2scan_rvv10_gap_without_spin_orbit_coupling_eV": 2.81, "spin_orbit_coupling_included": true, "bare_ionisation_energy_eV": 7.36, "bare_electron_affinity_eV": 3.89}, "film": {"formula": "SrNb4O6", "space_group": "P4/mmm", "lattice_lengths_A": [4.162, 4.162, 16.19], "face": "(001)", "cells_in_the_ending": 1, "outer_planes_before_relaxing": "SrO, NbO₂ at 2.0 Å", "on_the_relaxed_bare_face": "each element's outermost atom lies at a depth of 0.0 Å for O, 0.2 Å for Sr and 1.9 Å for Nb", "note": "The lattice lengths are the unstrained crystal's, and the bare levels the strained film's.", "bare_work_function_eV": 1.81}, "fit": "6 cells of SrNb₄O₆(001) on 2 of InPS₄(100), with [110] along [010], in 102.1 Å² and 216 atoms; the film is strained by +2.6% and −4.2% in the plane and +0.6% along its normal", "values": {"electron_barrier_eV": 1.97, "hole_barrier_eV": 1.5, "work_of_separation_J_per_m2": 1.24, "shortest_distance_across_A": 2.94, "interface_dipole_eV": -4.05}, "standard_errors": {}, "definitions": {"electron_barrier_eV": "The substrate's conduction edge less the Fermi level.", "hole_barrier_eV": "The Fermi level less the substrate's valence edge.", "work_of_separation_J_per_m2": "The energy to part the interface into two relaxed slabs, with the film still strained.", "shortest_distance_across_A": "The shortest distance between an atom of the substrate and one of the film.", "interface_dipole_eV": "How far joining raises the film's levels against the substrate's, from where a common vacuum level puts them."}, "search": ["the learned potential PET-MAD, with D3's dispersion, relaxed 32 placings of 2 pairs of endings, and has a work of separation of 1.23 J/m² for this one", "InPS₄ ends, before relaxing and in one cell of its face, in S₂, InP at 1.3 Å, S₂ at 2.6 Å, S₂ at 2.9 Å (the cut goes through a plane of S₃, and leaves it partly filled, with S₂)", "SrNb₄O₆ ends, before relaxing and in one cell of its face, in SrO, NbO₂ at 2.0 Å"], "other_endings": ["in the same DFT with SrNb₄O₆ ending in NbO₂, Nb₂O at 2.2 Å, which ranks 0.63 J/m² behind: electron barrier 1.66 eV, hole barrier 1.80 eV, dipole −2.62 eV and work of separation 0.64 J/m², with a bare work function of 2.93 eV for SrNb₄O₆ and Nb–S nearest across (its joined cell's furthest atom, of In, moved 1.18 Å; less sure, for an unsettled relaxation)"], "bonding": "shortest distance across 2.94 Å (Sr–S, the film's atom first); contacts within 1.17 times their covalent radii and 0.7 Å of both atoms' shortest: Sr–S 10.8 per nm² at 2.94–3.25 Å, Sr–P 1.0 per nm² at 3.42 Å, Sr–In 2.0 per nm² at 3.44–3.61 Å", "structure": {"cell_A": [[5.637, 0.0, 0.0], [0.0, 18.116, 0.0], [0.0, 0.0, 50.4]], "symbols": "S S In P S S S S In P S S S S In P S S S S In P S S S S In P S S S S In P S S S S In P S S S S In P S S S S In P S S S S In P S S S S In P S S S S In P S S S S In P S S S S In P S S O O Nb Nb Nb O Nb O O O Nb Nb Nb O O Sr O Nb O O O Sr O O Nb Nb Nb O Nb O O O Nb Nb Nb O O Sr O Nb O O O Sr O O Nb Nb Nb O Nb O O O Nb Nb Nb O O Sr O Nb O O O Sr O O Nb Nb Nb O Nb O O O Nb Nb Nb O O Sr O Nb O O O Sr O O Nb Nb Nb O Nb O O O Nb Nb Nb O O Sr O Nb O O O Sr O O Nb Nb Nb O Nb O O O Nb Nb Nb O O Sr O Nb O O O Sr", "substrate_atoms": 84, "positions_from_the_learned_potential_A": [[3.79, 7.94, 7.17], [1.34, 5.67, 7.33], [5.18, 17.26, 9.17], [2.59, 6.72, 8.33], [4.07, 5.72, 9.49], [1.82, 7.91, 9.88], [1.07, 3.35, 9.99], [4.23, 1.2, 10.25], [2.82, 4.53, 11.33], [5.63, 2.24, 11.33], [1.33, 1.14, 12.4], [4.55, 3.34, 12.68], [3.91, 7.87, 12.8], [1.47, 5.71, 13.06], [0.0, 0.0, 14.15], [2.82, 6.79, 14.15], [4.17, 5.71, 15.24], [1.73, 7.87, 15.5], [1.09, 3.34, 15.62], [4.29, 1.18, 15.88], [2.82, 4.53, 16.97], [0.0, 2.26, 16.97], [1.35, 1.18, 18.06], [4.55, 3.34, 18.32], [3.91, 7.87, 18.44], [1.47, 5.71, 18.7], [0.0, 0.0, 19.79], [2.82, 6.79, 19.79], [4.17, 5.71, 20.88], [1.73, 7.87, 21.14], [1.07, 3.33, 21.16], [4.29, 1.17, 21.52], [2.78, 4.46, 22.51], [0.04, 2.24, 22.56], [1.29, 1.24, 23.78], [4.56, 3.38, 23.87], [4.08, 7.84, 24.11], [1.43, 5.75, 24.2], [5.17, 0.89, 25.7], [2.9, 6.76, 25.27], [3.79, 5.24, 26.39], [1.78, 7.74, 26.69], [3.79, 17.0, 7.17], [1.34, 14.73, 7.33], [5.18, 8.21, 9.17], [2.59, 15.78, 8.33], [4.07, 14.78, 9.49], [1.82, 16.97, 9.88], [1.07, 12.41, 9.99], [4.23, 10.26, 10.25], [2.82, 13.59, 11.33], [5.63, 11.3, 11.33], [1.33, 10.2, 12.4], [4.55, 12.4, 12.68], [3.91, 16.93, 12.8], [1.47, 14.77, 13.06], [0.0, 9.06, 14.15], [2.82, 15.85, 14.15], [4.17, 14.77, 15.24], [1.73, 16.93, 15.5], [1.09, 12.4, 15.62], [4.29, 10.24, 15.88], [2.82, 13.59, 16.97], [0.0, 11.32, 16.97], [1.35, 10.24, 18.06], [4.55, 12.4, 18.32], [3.91, 16.93, 18.44], [1.47, 14.77, 18.7], [0.0, 9.06, 19.79], [2.82, 15.85, 19.79], [4.17, 14.77, 20.88], [1.73, 16.94, 21.14], [1.13, 12.45, 21.37], [4.32, 10.3, 21.51], [2.86, 13.65, 22.69], [0.06, 11.29, 22.66], [1.23, 10.1, 23.79], [4.58, 12.38, 24.02], [4.34, 16.87, 24.28], [1.6, 14.88, 24.44], [5.0, 9.83, 25.64], [3.01, 15.97, 25.46], [3.89, 14.64, 26.82], [1.88, 17.38, 26.48], [4.54, 5.09, 43.23], [4.54, 8.11, 43.23], [0.31, 6.6, 43.1], [4.54, 5.09, 41.18], [4.54, 8.1, 41.18], [3.13, 6.6, 41.0], [0.31, 6.6, 38.98], [4.54, 5.09, 38.98], [4.54, 8.11, 38.98], [3.13, 6.6, 36.93], [4.54, 5.09, 36.84], [4.54, 8.11, 36.84], [0.31, 6.6, 34.88], [4.54, 5.09, 34.71], [4.54, 8.11, 34.71], [3.21, 6.61, 32.89], [0.17, 6.86, 32.74], [0.5, 6.52, 30.82], [4.5, 5.13, 31.01], [4.68, 8.3, 30.57], [0.27, 6.28, 28.98], [3.4, 6.58, 28.97], [4.54, 11.13, 43.23], [4.54, 14.15, 43.23], [0.31, 12.64, 43.1], [4.54, 11.13, 41.18], [4.54, 14.14, 41.18], [3.13, 12.63, 41.0], [0.31, 12.64, 38.98], [4.54, 11.13, 38.98], [4.54, 14.15, 38.98], [3.13, 12.64, 36.93], [4.54, 11.13, 36.84], [4.54, 14.15, 36.84], [0.31, 12.64, 34.88], [4.54, 11.13, 34.71], [4.54, 14.15, 34.71], [3.2, 12.67, 32.88], [0.25, 12.89, 32.72], [0.5, 12.63, 30.78], [4.46, 11.2, 31.04], [4.73, 14.31, 30.53], [0.26, 12.19, 28.94], [3.41, 12.5, 28.77], [1.72, 8.11, 43.23], [1.72, 11.13, 43.23], [3.13, 9.62, 43.1], [1.72, 8.11, 41.18], [1.72, 11.12, 41.18], [0.31, 9.62, 41.0], [3.13, 9.62, 38.98], [1.72, 8.11, 38.98], [1.72, 11.13, 38.98], [0.31, 9.62, 36.93], [1.72, 8.11, 36.84], [1.72, 11.13, 36.84], [3.13, 9.62, 34.88], [1.72, 8.11, 34.71], [1.72, 11.13, 34.71], [0.37, 9.51, 32.86], [3.11, 9.42, 32.76], [3.27, 9.66, 30.82], [1.86, 7.99, 30.69], [1.64, 11.07, 31.14], [2.96, 10.06, 29.0], [0.52, 9.67, 28.83], [4.54, 17.17, 43.23], [4.54, 2.07, 43.23], [0.31, 0.56, 43.1], [4.54, 17.16, 41.18], [4.54, 2.07, 41.18], [3.13, 0.56, 41.0], [0.31, 0.56, 38.98], [4.54, 17.17, 38.98], [4.54, 2.07, 38.98], [3.13, 0.56, 36.93], [4.54, 17.17, 36.84], [4.54, 2.07, 36.84], [0.31, 0.56, 34.88], [4.54, 17.17, 34.71], [4.54, 2.07, 34.71], [3.23, 0.69, 32.86], [0.18, 0.9, 32.79], [0.55, 0.45, 30.9], [4.56, 17.11, 31.38], [4.64, 2.16, 30.64], [0.14, 18.05, 29.16], [3.43, 0.63, 28.71], [1.72, 14.15, 43.23], [1.72, 17.17, 43.23], [3.13, 15.66, 43.1], [1.72, 14.14, 41.18], [1.72, 17.16, 41.18], [0.31, 15.65, 41.0], [3.13, 15.66, 38.98], [1.72, 14.15, 38.98], [1.72, 17.17, 38.98], [0.31, 15.66, 36.93], [1.72, 14.15, 36.84], [1.72, 17.17, 36.84], [3.13, 15.66, 34.88], [1.72, 14.15, 34.71], [1.72, 17.17, 34.71], [0.41, 15.56, 32.92], [3.03, 15.25, 32.77], [3.38, 15.71, 30.89], [1.94, 13.91, 30.54], [1.72, 17.15, 31.41], [2.92, 16.34, 29.23], [0.63, 15.68, 28.49], [1.72, 2.07, 43.23], [1.72, 5.09, 43.23], [3.13, 3.58, 43.1], [1.72, 2.07, 41.18], [1.72, 5.09, 41.18], [0.31, 3.58, 41.0], [3.13, 3.58, 38.98], [1.72, 2.07, 38.98], [1.72, 5.09, 38.98], [0.31, 3.58, 36.93], [1.72, 2.07, 36.84], [1.72, 5.09, 36.84], [3.13, 3.58, 34.88], [1.72, 2.07, 34.71], [1.72, 5.09, 34.71], [0.4, 3.47, 32.78], [3.07, 3.37, 32.73], [3.32, 3.55, 30.74], [1.93, 1.78, 30.74], [1.75, 5.16, 31.19], [2.77, 3.86, 29.0], [0.96, 4.63, 27.14]], "relaxed_positions_A": [[3.79, 7.94, 7.17], [1.34, 5.67, 7.33], [5.18, 17.26, 9.17], [2.59, 6.72, 8.33], [4.07, 5.72, 9.49], [1.82, 7.91, 9.88], [1.07, 3.35, 9.99], [4.23, 1.2, 10.25], [2.82, 4.53, 11.33], [5.63, 2.24, 11.33], [1.33, 1.14, 12.4], [4.55, 3.34, 12.68], [3.91, 7.87, 12.8], [1.47, 5.71, 13.06], [0.0, 0.0, 14.15], [2.82, 6.79, 14.15], [4.17, 5.71, 15.24], [1.73, 7.87, 15.5], [1.09, 3.34, 15.62], [4.29, 1.18, 15.88], [2.82, 4.53, 16.97], [0.0, 2.26, 16.97], [1.35, 1.18, 18.06], [4.55, 3.34, 18.32], [3.91, 7.87, 18.44], [1.47, 5.71, 18.7], [0.0, 0.0, 19.79], [2.82, 6.79, 19.79], [4.17, 5.71, 20.88], [1.73, 7.88, 21.14], [1.07, 3.35, 21.17], [4.27, 1.2, 21.49], [2.79, 4.48, 22.53], [0.04, 2.24, 22.55], [1.28, 1.18, 23.73], [4.57, 3.37, 23.89], [4.09, 7.84, 24.1], [1.42, 5.78, 24.22], [5.18, 0.68, 25.65], [2.89, 6.78, 25.28], [3.78, 5.27, 26.4], [1.8, 7.8, 26.69], [3.79, 17.0, 7.17], [1.34, 14.73, 7.33], [5.18, 8.21, 9.17], [2.59, 15.78, 8.33], [4.07, 14.78, 9.49], [1.82, 16.97, 9.88], [1.07, 12.41, 9.99], [4.23, 10.26, 10.25], [2.82, 13.59, 11.33], [5.63, 11.3, 11.33], [1.33, 10.2, 12.4], [4.55, 12.4, 12.68], [3.91, 16.93, 12.8], [1.47, 14.77, 13.06], [0.0, 9.06, 14.15], [2.82, 15.85, 14.15], [4.17, 14.77, 15.24], [1.73, 16.93, 15.5], [1.09, 12.4, 15.62], [4.29, 10.24, 15.88], [2.82, 13.59, 16.97], [0.0, 11.32, 16.97], [1.35, 10.24, 18.06], [4.55, 12.4, 18.32], [3.91, 16.93, 18.44], [1.47, 14.77, 18.7], [0.0, 9.06, 19.79], [2.82, 15.85, 19.79], [4.17, 14.77, 20.88], [1.73, 16.93, 21.15], [1.15, 12.42, 21.3], [4.31, 10.29, 21.5], [2.85, 13.63, 22.67], [0.08, 11.29, 22.62], [1.25, 10.12, 23.77], [4.6, 12.39, 23.98], [4.25, 16.79, 24.18], [1.57, 14.76, 24.47], [5.02, 9.82, 25.63], [3.0, 15.87, 25.45], [4.01, 14.6, 26.75], [1.83, 17.27, 26.48], [4.5, 5.1, 43.23], [4.5, 8.12, 43.23], [0.28, 6.61, 43.11], [4.5, 5.1, 41.19], [4.51, 8.11, 41.19], [3.09, 6.61, 41.01], [0.27, 6.61, 38.99], [4.5, 5.1, 38.99], [4.5, 8.12, 38.99], [3.09, 6.61, 36.93], [4.5, 5.1, 36.85], [4.5, 8.12, 36.85], [0.27, 6.61, 34.88], [4.5, 5.1, 34.72], [4.5, 8.12, 34.72], [3.17, 6.61, 32.9], [0.18, 6.84, 32.77], [0.45, 6.55, 30.83], [4.51, 5.08, 31.03], [4.64, 8.25, 30.63], [0.25, 6.3, 28.98], [3.34, 6.53, 29.02], [4.5, 11.14, 43.23], [4.5, 14.16, 43.23], [0.28, 12.65, 43.11], [4.5, 11.14, 41.19], [4.51, 14.15, 41.19], [3.09, 12.64, 41.01], [0.27, 12.65, 38.99], [4.5, 11.14, 38.99], [4.5, 14.16, 38.99], [3.09, 12.65, 36.93], [4.5, 11.14, 36.85], [4.5, 14.16, 36.85], [0.27, 12.65, 34.88], [4.5, 11.14, 34.72], [4.5, 14.16, 34.72], [3.15, 12.69, 32.87], [0.25, 12.86, 32.76], [0.43, 12.63, 30.8], [4.51, 11.17, 31.04], [4.66, 14.27, 30.61], [0.25, 12.24, 28.95], [3.33, 12.52, 28.79], [1.68, 8.12, 43.23], [1.68, 11.14, 43.23], [3.09, 9.63, 43.11], [1.68, 8.12, 41.19], [1.69, 11.13, 41.19], [0.28, 9.62, 41.01], [3.09, 9.63, 38.99], [1.68, 8.12, 38.99], [1.69, 11.14, 38.99], [0.27, 9.63, 36.93], [1.68, 8.12, 36.85], [1.68, 11.14, 36.85], [3.09, 9.63, 34.88], [1.68, 8.12, 34.72], [1.68, 11.14, 34.72], [0.32, 9.55, 32.86], [3.1, 9.46, 32.78], [3.22, 9.65, 30.82], [1.82, 8.04, 30.7], [1.67, 11.12, 31.12], [2.97, 10.07, 29.0], [0.48, 9.69, 28.89], [4.5, 17.18, 43.23], [4.5, 2.08, 43.23], [0.28, 0.57, 43.11], [4.5, 17.17, 41.19], [4.51, 2.08, 41.19], [3.09, 0.57, 41.01], [0.27, 0.57, 38.99], [4.5, 17.18, 38.99], [4.5, 2.08, 38.99], [3.09, 0.57, 36.93], [4.5, 17.18, 36.85], [4.5, 2.08, 36.85], [0.27, 0.57, 34.88], [4.5, 17.18, 34.72], [4.5, 2.08, 34.72], [3.18, 0.67, 32.84], [0.18, 0.82, 32.81], [0.44, 0.5, 30.87], [4.52, 17.11, 31.28], [4.55, 2.1, 30.7], [0.1, 18.14, 29.1], [3.32, 0.55, 28.74], [1.68, 14.16, 43.23], [1.68, 17.18, 43.23], [3.09, 15.67, 43.11], [1.68, 14.15, 41.19], [1.69, 17.17, 41.19], [0.28, 15.66, 41.01], [3.09, 15.66, 38.99], [1.68, 14.16, 38.99], [1.69, 17.18, 38.99], [0.27, 15.67, 36.93], [1.68, 14.16, 36.85], [1.68, 17.18, 36.85], [3.09, 15.67, 34.88], [1.68, 14.16, 34.72], [1.68, 17.18, 34.72], [0.35, 15.6, 32.89], [3.02, 15.35, 32.8], [3.28, 15.68, 30.87], [1.86, 14.01, 30.61], [1.67, 17.16, 31.27], [2.95, 16.25, 29.16], [0.53, 15.72, 28.63], [1.68, 2.08, 43.23], [1.68, 5.1, 43.23], [3.09, 3.59, 43.11], [1.68, 2.08, 41.19], [1.69, 5.1, 41.19], [0.28, 3.59, 41.01], [3.09, 3.59, 38.99], [1.68, 2.08, 38.99], [1.69, 5.1, 38.99], [0.27, 3.59, 36.93], [1.68, 2.08, 36.85], [1.68, 5.1, 36.85], [3.09, 3.59, 34.88], [1.68, 2.08, 34.72], [1.68, 5.1, 34.72], [0.35, 3.48, 32.78], [3.04, 3.41, 32.75], [3.24, 3.57, 30.76], [1.83, 1.86, 30.77], [1.76, 5.19, 31.17], [2.73, 3.92, 29.02], [0.94, 4.7, 27.16]], "largest_force_eV_per_A": 0.046}, "notes_on_the_results": {"warnings": ["InPS₄'s bare levels, and so the dipole, are those of its partly filled plane, and may be far from a real surface's. So may the line-up, where the crystals hardly bond.", "The joined cell has rearranged, moving an atom of Sr in SrNb₄O₆ by 2.1 Å, and another search could end elsewhere.", "The crystals have begun to react or mix, and the values include that. These atoms have lost at least half of their shortest bonds to their own crystal, and are bonded to the other: 1 Sr of SrNb₄O₆ (from O to S)."]}, "run_times": ["structure search with the learned potential PET-MAD and D3 (216 atoms): 905 s on 16 vCPUs (AMD EPYC).", "r²SCAN+rVV10 potentials and edges of a bulk crystal in our DFT code (6 atoms): 9 s on 16 vCPUs (AMD EPYC).", "HSE06 band edges of a bulk crystal in our DFT code (6 atoms): 31 s on 16 vCPUs (Intel Xeon).", "r²SCAN+rVV10 relaxation of a slab in our DFT code, 2 runs (84 to 216 atoms): 104 to 1,921 s each on 16 vCPUs (AMD EPYC).", "r²SCAN+rVV10 single point of a slab in our DFT code (216 atoms): 203 s on 60 vCPUs (AMD EPYC).", "r²SCAN+rVV10 single point of a slab in our DFT code (84 atoms): 59 s on 16 vCPUs (AMD EPYC).", "r²SCAN+rVV10 relaxation of a slab in our DFT code, 4 runs (132 to 216 atoms): 1,644 to 9,585 s each on 16 vCPUs (AMD EPYC, Intel Xeon).", "r²SCAN+rVV10 single point of a slab in our DFT code, 2 runs (132 atoms): 445 to 771 s each on 16 vCPUs (AMD EPYC, Intel Xeon).", "r²SCAN+rVV10 single point of a slab in our DFT code (216 atoms): 1,296 s on 60 vCPUs (Intel Xeon)."]}